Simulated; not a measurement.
{"material": "I4/mmm SnF₄(001) on I4/mmm K₂MgH₄(001)", "family": "junctions of semiconductors and insulators", "design": {"substrate": "K2MgH4", "film": "SnF4", "fit": 1}, "method": "One abrupt interface between two stoichiometric slabs in vacuum, at 0 K, with the film strained to the substrate. Indices are on the axes of each space group's standard setting. Each crystal was relaxed beforehand in r²SCAN+rVV10 in VASP. The learned potential PET-MAD ranked its faces and endings, and with D3 chose the arrangement, and but for magnetic metals and some other magnets set the film's thinning and inner displacements and each slab's far face, which DFT holds as they are. r²SCAN+rVV10 in our DFT code (PAW, 480 eV, dipole correction) relaxed up to 6 Å on each side of the interface, and the same atoms of each slab alone, for up to three pairs of endings. The values are those of the pair with the highest work of separation less the cost of its two cuts, which is the potential's less what the bare slabs gain in DFT. Band edges are those of the unstrained bulk crystals in HSE06, plus any spin–orbit shift from r²SCAN in VASP, lined up by the atoms' potentials in each slab's middle, and followed to the interface along any field there.", "check_against_measurements": {"summary": "The valence offsets were compared with published measurements on 103 pairs, whatever face was measured, and the conduction offsets on 40, many of them derived from measured gaps. They were 0.91 and 0.93 eV off (root mean square). Half of the valence offsets were within 0.38 eV, but 19 missed by over 1 eV, and the worst by 3.9 eV. Sorted afterwards, those with a face that is said to be made neutral by a partly filled plane, or with a warning of a field, did no better than predicting no change, and those with a gap of over 6 eV were about 1.2 eV off. The work and the dipole are unchecked. About a fifth of the library was added after this comparison: most of its magnets, ordered alloys and semimetals, every crystal of over 24 atoms, and those with Pr, Nd or a noble gas.", "properties": {"valence offset": {"bar": "missed, with a mean error in a change of 0.92 eV, against a bar of 0.35 and 1.76 for predicting no change", "least_change_taken_as_resolved": "0.95 eV"}, "conduction offset": {"bar": "missed, with a mean error in a change of 0.70 eV, against a bar of 0.35 and 1.42 for predicting no change", "least_change_taken_as_resolved": "0.95 eV"}}}, "known_limit": "Our DFT code often warns that a k-mesh, which is shifted off Γ, lacks the crystal's symmetry. For 107 bulk crystals with that warning, the HSE06 gaps were within 0.1 eV of VASP's. Its effect on the slabs is untested.", "warnings": ["Nothing tests how far the two crystals would react in time, or whether this interface could be grown. Other faces, endings or oxygen contents can give very different values."], "caution": "Some of these results are doubtful; see the notes after them.", "substrate": {"formula": "K2MgH4", "space_group": "I4/mmm", "lattice_lengths_A": [3.986, 3.986, 13.451], "face": "(001)", "cells_in_the_ending": 1, "outer_planes_before_relaxing": "KH, MgH₂ at 2.0 Å", "on_the_relaxed_bare_face": "each element's outermost atom lies at a depth of 0.0 Å for H, 0.1 Å for K and 2.0 Å for Mg", "hse06_gap_eV": 4.6, "r2scan_rvv10_gap_without_spin_orbit_coupling_eV": 4.06, "spin_orbit_coupling_included": false, "bare_ionisation_energy_eV": 4.19, "bare_electron_affinity_eV": -0.42}, "film": {"formula": "SnF4", "space_group": "I4/mmm", "lattice_lengths_A": [4.065, 4.065, 7.606], "face": "(001)", "cells_in_the_ending": 1, "outer_planes_before_relaxing": "F, SnF₂ at 1.9 Å", "on_the_relaxed_bare_face": "each element's outermost atom lies at a depth of 0.0 Å for F and 1.9 Å for Sn", "note": "The lattice lengths are the unstrained crystal's, and the bare levels the strained film's.", "hse06_gap_eV": 5.54, "r2scan_rvv10_gap_without_spin_orbit_coupling_eV": 4.07, "spin_orbit_coupling_included": true, "bare_ionisation_energy_eV": 12.69, "bare_electron_affinity_eV": 7.15}, "fit": "1 cell of SnF₄(001) on 1 of K₂MgH₄(001), with [010] along [010], in 15.9 Å² and 46 atoms; the film is strained by −1.9% and −1.9% in the plane and +0.5% along its normal", "values": {"valence_offset_eV": -5.13, "conduction_offset_eV": -4.19, "work_of_separation_J_per_m2": 0.41, "shortest_distance_across_A": 2.86, "interface_dipole_eV": 3.38, "alignment": "staggered (type II), with the lower conduction edge in SnF₄ and the higher valence edge in K₂MgH₄"}, "standard_errors": {"valence_offset_eV": 0.2, "conduction_offset_eV": 0.2, "interface_dipole_eV": 0.2}, "definitions": {"valence_offset_eV": "The film's valence edge less the substrate's.", "conduction_offset_eV": "The film's conduction edge less the substrate's.", "work_of_separation_J_per_m2": "The energy to part the interface into two relaxed slabs, with the film still strained.", "shortest_distance_across_A": "The shortest distance between an atom of the substrate and one of the film.", "interface_dipole_eV": "How far joining raises the film's levels against the substrate's, from where a common vacuum level puts them.", "standard_errors": "Rough allowances for tied endings, a field in a slab, charge in r²SCAN's bands or a semimetal's gap on the k-mesh. They aren't statistical, and leave out the method's own error."}, "search": ["the learned potential PET-MAD, with D3's dispersion, relaxed 32 placings, and has a work of separation of 0.81 J/m² for this one", "K₂MgH₄ ends, before relaxing and in one cell of its face, in KH, MgH₂ at 2.0 Å", "SnF₄ ends, before relaxing and in one cell of its face, in F, SnF₂ at 1.9 Å"], "other_endings": [], "bonding": "shortest distance across 2.86 Å (F–K, the film's atom first); contacts within 1.17 times their covalent radii and 0.7 Å of both atoms' shortest: F–K 12.6 per nm² at 2.86 Å", "structure": {"cell_A": [[3.986, 0.0, 0.0], [0.0, 3.986, 0.0], [0.0, 0.0, 51.84]], "symbols": "H K Mg H H K H H K Mg H H K H H K Mg H H K H F Sn F F F F Sn F F F F Sn F F F F Sn F F F F Sn F F F", "substrate_atoms": 21, "positions_from_the_learned_potential_A": [[3.98, 3.98, 6.53], [1.99, 1.99, 6.56], [3.98, 0.0, 8.5], [1.99, 0.0, 8.52], [0.0, 1.99, 8.52], [1.99, 1.99, 10.44], [3.98, 3.98, 10.5], [1.99, 1.99, 13.21], [0.0, 0.0, 13.26], [1.99, 1.99, 15.21], [0.0, 1.99, 15.21], [1.99, 0.0, 15.21], [0.0, 0.0, 17.15], [1.99, 1.99, 17.2], [0.03, 0.01, 19.85], [2.03, 2.01, 20.05], [0.03, 0.01, 21.93], [2.02, 0.02, 21.82], [0.03, 2.01, 21.83], [2.02, 2.0, 24.1], [0.03, 0.02, 23.81], [2.02, 0.0, 45.31], [2.03, 0.0, 43.43], [0.04, 0.0, 43.45], [2.03, 1.99, 43.45], [2.03, 0.01, 41.54], [0.04, 2.0, 41.41], [0.05, 2.0, 39.52], [2.04, 2.0, 39.52], [0.04, 0.0, 39.52], [0.05, 2.0, 37.61], [2.04, 0.0, 37.6], [2.04, 0.01, 35.69], [0.04, 0.0, 35.7], [2.04, 2.0, 35.69], [2.04, 0.0, 33.79], [0.04, 2.0, 33.78], [0.05, 2.0, 31.87], [2.04, 2.0, 31.87], [0.04, 0.0, 31.87], [0.04, 1.99, 29.94], [2.04, 0.0, 29.98], [2.04, 0.01, 28.1], [0.05, 0.01, 27.94], [2.03, 2.0, 27.91], [2.04, 0.01, 26.18]], "relaxed_positions_A": [[3.98, 3.98, 6.53], [1.99, 1.99, 6.56], [3.98, 0.0, 8.5], [1.99, 0.0, 8.52], [0.0, 1.99, 8.52], [1.99, 1.99, 10.44], [3.98, 3.98, 10.5], [1.99, 1.99, 13.21], [0.0, 0.0, 13.26], [1.99, 1.99, 15.21], [0.0, 1.99, 15.21], [1.99, 0.0, 15.21], [0.0, 0.0, 17.15], [1.99, 1.99, 17.2], [0.03, 0.01, 19.94], [2.02, 2.0, 20.0], [0.03, 0.01, 21.94], [2.02, 0.01, 21.91], [0.03, 2.0, 21.91], [2.02, 2.0, 24.08], [0.03, 0.01, 23.86], [2.02, 0.0, 45.27], [2.03, 0.0, 43.39], [0.03, 0.0, 43.4], [2.03, 1.99, 43.4], [2.03, 0.01, 41.49], [0.04, 2.0, 41.37], [0.04, 2.0, 39.47], [2.04, 2.0, 39.47], [0.04, 0.0, 39.47], [0.04, 2.0, 37.57], [2.03, 0.0, 37.55], [2.04, 0.01, 35.65], [0.04, 0.0, 35.65], [2.03, 2.0, 35.65], [2.04, 0.0, 33.74], [0.04, 2.0, 33.73], [0.04, 2.0, 31.82], [2.04, 2.0, 31.83], [0.04, 0.0, 31.82], [0.04, 2.0, 29.91], [2.03, 0.01, 29.95], [2.03, 0.01, 28.05], [0.04, 0.01, 27.92], [2.04, 2.0, 27.89], [2.03, 0.01, 26.13]], "largest_force_eV_per_A": 0.02}, "notes_on_the_results": {"warnings": ["In the slab of SnF₄, the elements' potentials have shifted from the bulk's by amounts that differ by 0.32 eV, and their mean places its edges.", "In r²SCAN's narrower gaps the two crystals' bands overlap, so charge that passes between them may make the offsets too small."]}, "run_times": ["structure search with the learned potential PET-MAD and D3 (46 atoms): 141 s on 16 vCPUs (AMD EPYC).", "r²SCAN+rVV10 potentials and edges of a bulk crystal in our DFT code, 2 runs (5 to 7 atoms): 5 s each on 16 vCPUs (AMD EPYC).", "HSE06 band edges of a bulk crystal in our DFT code, 2 runs (5 to 7 atoms): 6 to 7 s each on 16 vCPUs (AMD EPYC).", "r²SCAN+rVV10 relaxation of a slab in our DFT code, 3 runs (21 to 46 atoms): 31 to 102 s each on 16 vCPUs (AMD EPYC).", "r²SCAN+rVV10 single point of a slab in our DFT code, 3 runs (21 to 46 atoms): 25 to 44 s each on 16 vCPUs (AMD EPYC, Intel Xeon)."]}